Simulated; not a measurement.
{"reaction": "AlCl3 + CH3SH → Al(CH3S)Cl2 + HCl", "what": "Protolysis in the gas: the CH3S of CH3SH takes the place of Cl on Al, and that leaves with its H.", "about": "One reaction of two uncharged molecules in the gas. The first is a precursor for atomic layer or chemical vapour deposition, a fragment of one or the product of its earlier exchanges, and the other a co-reactant, etchant, by-product or radical that it may meet. Such reactions run where doses overlap, and are only analogues of those on a surface. The reaction was listed by rule, so the same pair may react faster in another way, and its molecules may never have been made. Each is taken as a monomer, though some, such as BH3 and many of Al's, dimerise. Formulas show which atoms are joined, and no multiple bonds.", "method": {"program": "PySCF 2.15.1, in Gaussian basis sets with density fitting. Elements beyond Kr have scalar-relativistic core potentials, and lighter ones no relativity.", "search": "The learned potential OrbMol-v2 searched each molecule's shapes, conformers and spins. It sought the path from random guesses with the bonds half made, and by drawing the free molecules together, and followed each saddle down on both sides. Isomers of one complex are taken to interconvert freely.", "structures": "The lowest few forms of each molecule and the lowest path's saddles were relaxed in ωB97X-D3(BJ), in def2-TZVP with def2-SVP on C and H. So were that path's intermediates, and the reactants' complex and the deepest one where the potential binds them by over 34 kJ/mol, in one whole spin. That functional also gave the harmonic vibrations (by finite differences), the dipoles, the Mayer bond orders and the Hirshfeld charges, whose free atoms are spherical, spin-restricted Hartree–Fock ones.", "energies": "Single points on those structures in def2-TZVPD, with no counterpoise correction. ωB97M-V is the main method, and each molecule has the spin that is lowest in it. Open shells are unrestricted, and so is a singlet saddle, pair's complex or molecule with a partly filled d shell, where ωB97X-D3(BJ) finds that lower. Those states were tested for stability only in that functional, from which the others start. The d⁰ molecules of Cr, Ru and Os were tested too, unless a doubt says otherwise, but are taken as open shells only where all four functionals prefer that by 8 kJ/mol or more, since exact exchange favours it. Other singlet molecules are restricted and untested. r²SCAN has no exact exchange, and usually puts barriers too low. Spin–orbit coupling is left out, but for the levels of free O, OH and halogen atoms, which are from separate first-order PBE0 runs in our DFT code.", "CCSD(T)": "On restricted Hartree–Fock orbitals with a frozen core, in def2-TZVPP, plus MP2's change on going to def2-QZVPP. It isn't extrapolated to a complete basis. Transition metals' outer s and p shells, and the d shells of Ga to Br and In to I, are correlated in these valence bases with no counterpoise correction, which overbinds their saddles and complexes (by up to 26 kJ/mol, or 39%, in a few tests in MP2).", "thermal_terms": "Ideal gases at 1 bar, of rigid rotors with unscaled harmonic vibrations, each in one conformer. The entropy of modes under about 100 cm⁻¹ is damped by Grimme's formula. All the methods share these terms.", "rates": "Transition-state theory from the free reactants over each saddle, with Eckart's tunnelling. That is in series with their meeting, as hard spheres 5 Å across, and with the products' parting, by detailed balance with such a meeting (or for a single product, with its falling apart at kT/h). They're forward rates, in the limit of high pressure, with any complex in a steady state. An error of 10 kJ/mol changes one eightfold at 300 °C. The shared entropies' error can be tenfold too, and isn't in the spread."}, "known_errors": ["Against measurements on small molecules, ωB97M-V missed three of our five marks. Its reaction enthalpies are off by 7 kJ/mol on average (8%) in 27 cases with no transition metal, which passed, and by 20 (24%) in 14 with one, which missed. Its 16 rates of abstraction are off threefold on average, which passed. Its 12 other rates are off twentyfold, and their changes between like cases by 106%, which missed. The worst are its only two of transition metals: Ti(NMe2)4 with NH3 is ten million times too slow, for no known reason, and Fe(CO)4 with H2, which changes spin, 20,000 times too fast. Its 20 activation energies are off by 7 kJ/mol (42%), which missed. In that order CCSD(T), which lacks that Ti case, is off by 6%, 16%, elevenfold, eightfold and 21%. Four more cases have no calculated rate. Nearly all the rates are of silanes and germanes, and none is of Mo, W, Ru, Rh or Ir, nor of an exchange between centres, a silylation, an addition to an oxo or a transfer of O.", "In 47 random cases with a rate, most of them small, a separate search from other random starts gave one over ten times higher in 1 (2%), by 300,000 times, and over ten times lower in 2.", "DFT refines only the potential's lowest saddle for a stage, unless that fails. "], "molecules": {"AlCl3": {"spin": "singlet", "reacting_bonds": ["Al–Cl 2.07 Å, order 1.27"], "charges_e": ["Al +0.54"], "dipole_D": 0.0, "symmetry_number": 6}, "CH3SH": {"spin": "singlet", "reacting_bonds": ["H–S 1.34 Å, order 0.98"], "dipole_D": 1.59, "symmetry_number": 1}, "Al(CH3S)Cl2": {"spin": "singlet", "reacting_bonds": ["Al–S 2.14 Å, order 1.31"], "charges_e": ["Al +0.49"], "dipole_D": 2.02, "symmetry_number": 1}, "HCl": {"spin": "singlet", "reacting_bonds": ["H–Cl 1.28 Å, order 0.99"], "dipole_D": 1.26, "symmetry_number": 1}}, "reaction_enthalpy_at_298_K_kJ_mol": {"ωB97M-V": 46.8, "PW6B95-D3(BJ)": 44.5, "PBE0-D3(BJ)": 41.6, "r²SCAN-D4": 45.4, "CCSD(T)": 45.6, "range": "5.2 kJ/mol, 12% of their mean size", "signs": "agree"}, "of_which_zero_point_kJ_mol": -3.8, "reaction_entropy_at_298_K_J_mol_K": -5.5, "ωB97M-V_reaction_free_energy_at_1_bar_kJ_mol": {"100 °C": 49.4, "200 °C": 50.6, "300 °C": 51.9, "400 °C": 53.2}, "paths": [{"whole_spin": "singlet", "tries": 64, "path": "The lowest found. A lower one may exist.", "stages": [{"no_barrier": "On the potential the free products can fall together into the reactants' complex with no barrier. ωB97X-D3(BJ) single points at 17 places on that approach, from +1 to -170 kJ/mol over those molecules in their lowest spins, show none over 4 kJ/mol, though one between two of them wouldn't show, and that functional and basis tend to bind more than ωB97M-V does."}], "lowest_complexes_found": [{"what": "the reactants' complex", "enthalpy_over_the_free_reactants_at_298_K_kJ_mol": {"ωB97M-V": -98.2, "PW6B95-D3(BJ)": -100.4, "PBE0-D3(BJ)": -106.0, "r²SCAN-D4": -102.7, "range": "7.8 kJ/mol, 8% of their mean size", "signs": "agree"}, "entropy_at_298_K_J_mol_K": -147.8, "parting": ["Al–Cl 2.11 Å, order 1.14", "H–S 1.34 Å, order 0.94"], "forming": ["Al–S 2.39 Å, order 0.60", "H–Cl 3.33 Å, order 0.00"], "charge_on_the_first_reactants_atoms_e": -0.35}]}], "rates": {"no_saddle": "The methods enter only by the reaction's free energy, so their agreement says nothing of the rate's error.", "°C": [100, 200, 300, 400], "log10_rate_constant_cm3_per_molecule_and_s": {"ωB97M-V": [-16.3, -14.9, -14.0, -13.4], "PW6B95-D3(BJ)": [-16.0, -14.7, -13.8, -13.2], "PBE0-D3(BJ)": [-15.6, -14.4, -13.6, -13.0], "r²SCAN-D4": [-16.1, -14.8, -13.9, -13.3], "CCSD(T)": [-16.1, -14.8, -13.9, -13.3], "range": [0.7, 0.5, 0.4, 0.4]}, "ωB97M-V_log10_chance_per_collision": [-6.9, -5.5, -4.7, -4.1], "ωB97M-V_limited_at_300_°C_by": "the products' parting, so this is only a ceiling, and the need to line up can make the real rate far lower"}, "run_times": ["search over shapes, conformers and spins, with the learned potential OrbMol-v2, 4 runs (2 to 8 atoms): 10 to 20 s each on 4 vCPUs (AMD EPYC, Intel Xeon).", "ωB97X-D3(BJ) relaxations and vibrations, and single points in four functionals, in PySCF, 3 runs (2 to 6 atoms): 8 to 68 s each on 4 vCPUs (AMD EPYC).", "ωB97X-D3(BJ) relaxations and vibrations, and single points in four functionals, in PySCF (8 atoms): 256 s on 8 vCPUs (AMD EPYC).", "search for a reaction's path, with the learned potential OrbMol-v2 (10 atoms): 155 s on 16 vCPUs (AMD EPYC).", "ωB97X-D3(BJ) single points along a path, in PySCF (10 atoms): 204 s on 8 vCPUs (AMD EPYC).", "ωB97X-D3(BJ) relaxation of a complex, its vibrations, and single points in four functionals, in PySCF (10 atoms): 404 s on 8 vCPUs (AMD EPYC).", "CCSD(T) in a triple-zeta basis, and MP2 in that and a quadruple-zeta one, in PySCF, 3 runs (2 to 6 atoms): 4 to 81 s each on 4 vCPUs (AMD EPYC).", "CCSD(T) in a triple-zeta basis, and MP2 in that and a quadruple-zeta one, in PySCF (8 atoms): 518 s on 8 vCPUs (AMD EPYC)."]}